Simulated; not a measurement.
{"formula": "Ba2ScGaO5", "space_group": "Imma", "property": "surface energy and band edges", "of": {"face": "(1 0 1)", "terminations": ["GaO2, with Sc2O3 at 0.27 Å beneath it as cut", "Ba4O3, with GaO2 at 1.85 Å beneath it as cut"]}, "method": {"name": "r²SCAN on a slab", "program": "dft"}, "notes": ["The cut breaks 18.4 Ba–O (2.65 to 3.00 Å), 3.1 Sc–O (2.12 Å) and 1.5 Ga–O (1.86 Å) bonds per nm², for the two new faces together.", "The slab's two sides differ, so its energy and stress are their means, and any pair of numbers is in the order of the terminations.", "The slab is bare and stoichiometric. A learned potential (PET-OMat) chose its cut.", "The remaining notes are on the crystal's structure and ground state.", "The gap in r²SCAN is typically 20 to 30% too narrow, by our tests."], "caution": "Some of these results are doubtful; see the notes after them.", "structure": {"cell": {"a": 5.903, "b": 15.39, "c": 6.053}, "sites": [["Ba", "8h", 0, 0.1185, 0.5038], ["Sc", "4a", 0, 0, 0], ["Ga", "4e", 0, 0.25, 0.0629], ["O", "4c", 0.25, 0.25, 0.25], ["O", "8g", 0.25, 0.0099, 0.25], ["O", "8h", 0, 0.1426, 0.9369]], "relaxed_in": "r²SCAN", "starting_structure": "a guess, made by putting other elements into another crystal's structure, and relaxing or resizing it with learned potentials", "slab": {"atoms": 90, "thickness_A": 21.1, "surface_cell": {"a": 8.45, "b": 8.78, "gamma": 118.8}}}, "values": {"mean_surface_energy_J_per_m2": null, "ionisation_energy_eV": null, "electron_affinity_eV": null}, "ground_state": {"method": "r²SCAN", "program": "dft", "energy_above_hull_meV_per_atom": 11, "magnetic_order": "none"}, "notes_on_the_results": {"notes": ["As cut, the slab has an electric field inside, from a polar cut or from charge that passes between its sides, and it wasn't relaxed. Another termination of this face needn't have one. Such a field tilts a slab's levels, and makes its energy depend on its thickness. So its figures are unreliable, and none is given as a value.", "The remaining notes are on the crystal's structure and ground state.", "The crystal lies 11 meV per atom above another structure of this formula, one from our own calculations in space group Cmcm."], "on_the_method": {"known_error": "None applies, since it gives no value."}}, "run_times": {"this_property": ["The learned potential PET-OMat, first guess at the structure, which DFT may not use (18 atoms): 11 s on 4 vCPUs (Intel Xeon).", "The learned potential PET-OMat, screening and relaxations of candidate slabs, 4 runs (at most 128 atoms): from 86 s (1 face) to 8.4 min (13 faces) on 16 vCPUs, summing to 15 min.", "r²SCAN single point, 16 runs: from 9 s (36 atoms, 30 k-points) to 3.5 min (90 atoms, 49 k-points, cell with vacuum) on 16 vCPUs, summing to 15 min.", "r²SCAN single point, 3 runs (18 atoms): from 13 s (63 k-points) to 22 s (4×4×4 k-mesh) on 4 vCPUs, summing to 50 s.", "r²SCAN relaxation in a fixed cell, 4 runs (4 k-points, cell with vacuum): from 32 s (54 atoms, 7 steps) to 72 s (108 atoms, 7 steps) on 16 vCPUs, summing to 3.3 min.", "r²SCAN single point with band energies, 2 runs (cell with vacuum): 2.5 min (90 atoms, 9 k-points, bands at 20 k-points) and 2.6 min (108 atoms, 6 k-points, bands at 17 k-points) on 16 vCPUs.", "r²SCAN single point with band energies, 2 runs (18 atoms, 32 k-points, bands at 1 k-point): 8 to 17 s each on 4 vCPUs.", "HSE06 single point, 3 runs: from 15 s (18 atoms, 32 k-points) to 2.3 min (72 atoms, 4 k-points, cell with vacuum) on 16 vCPUs (AMD EPYC), summing to 3.6 min.", "Together these used 11 vCPU-hours.", "These runs were for 5 cuts of its faces together."]}}